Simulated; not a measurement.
{"material": "Pnma ZrGe(110) on I-42d MgSiAs₂(110)", "family": "metals on semiconductors and insulators", "design": {"substrate": "MgSiAs2", "film": "ZrGe", "fit": 1}, "method": "One abrupt interface between two stoichiometric slabs in vacuum, at 0 K, with the film strained to the substrate. Indices are on the axes of each space group's standard setting. Each crystal was relaxed beforehand in r²SCAN+rVV10 in VASP. The learned potential PET-MAD ranked its faces and endings, and with D3 chose the arrangement, and but for magnetic metals and some other magnets set the film's thinning and inner displacements and each slab's far face, which DFT holds as they are. r²SCAN+rVV10 in our DFT code (PAW, 480 eV, dipole correction) relaxed up to 6 Å on each side of the interface, and the same atoms of each slab alone, for up to three pairs of endings. The values are those of the pair with the highest work of separation less the cost of its two cuts, which is the potential's less what the bare slabs gain in DFT. Band edges are those of the unstrained bulk crystals in HSE06, plus any spin–orbit shift from r²SCAN in VASP, lined up by the atoms' potentials in each slab's middle, and followed to the interface along any field there.", "check_against_measurements": {"summary": "The barriers were compared with published measurements on 249 pairs, whatever face was measured and with a pair's two barriers related by its measured gap, and were 0.45 eV off for electrons and 0.53 for holes (root mean square), with the largest misses on wide gaps. Their differences between two substrates under one metal beat predicting none, though for electrons only narrowly without the gaps of over 5 eV, but those between two metals on one substrate didn't: they were 0.44 eV off against 0.38, though 70% of those measured at 0.2 eV or more had the right sign. The works were compared with those of 62 pairs, mostly from liquid drops on ceramics or glass and then raised by 28% (the median by which the solid metals' calculated surface energies exceed their liquids' measured surface tensions), and were 0.76 J/m² too high on average, most of all on nitrides, SiC and diamond, and their differences were worse than predicting none (1.04 against 0.54 J/m²). The dipole is unchecked. Where two metals' barriers were calculated to differ by 0.65 eV or more, the measured difference was typically a third of that, so a ranking of metals is the calculation's, and may not hold in real contacts. The 25 electron barriers that were calculated at 0.6 eV or less, with 1.5 eV or more for holes, were 0.5 eV too low on average. About a fifth of the library was added after this comparison: most of its magnets, ordered alloys and semimetals, every crystal of over 24 atoms, and those with Pr, Nd or a noble gas. Eleven electron barriers with those metals, seven of them Cr's, were then 0.77 eV off, or 0.43 without Cr on BN, which was 2.2 eV too low. Three more were stopped unfinished.", "properties": {"electron barrier": {"bar": "missed, with an error in a change of substrate of 0.63 eV, against a bar of 0.40 and 1.31 for predicting no change", "least_change_taken_as_resolved": "0.65 eV"}, "hole barrier": {"bar": "missed, with an error in a change of substrate of 0.80 eV, against a bar of 0.40 and 1.71 for predicting no change", "least_change_taken_as_resolved": "0.8 eV"}}, "failed": {"a barrier's change between two metals on one substrate": "an error of 0.44 eV, against a bar of 0.40 and 0.38 for predicting no change", "work of separation": "an error in a change of 1.04 J/m², against a bar of 0.45 and 0.54 for predicting no change"}}, "known_limit": "Against measurements of liquid metals on crystals with a gap, this method's works of separation did worse than predicting no change. They are those of ideal, clean faces, and can be many times the measured ones, above all on diamond, SiC and nitrides. Our DFT code often warns that a k-mesh, which is shifted off Γ, lacks the crystal's symmetry. For 107 bulk crystals with that warning, the HSE06 gaps were within 0.1 eV of VASP's. Its effect on the slabs is untested.", "warnings": ["Nothing tests how far the two crystals would react in time, or whether this interface could be grown. Other faces, endings or oxygen contents can give very different values."], "substrate": {"formula": "MgSiAs2", "space_group": "I-42d", "lattice_lengths_A": [5.901, 5.901, 10.67], "face": "(110)", "cells_in_the_ending": 1, "outer_planes_before_relaxing": "MgSiAs, As at 0.3 Å, MgSiAs at 2.2 Å, As at 2.4 Å", "on_the_relaxed_bare_face": "each element's outermost atom lies at a depth of 0.0 Å for As, 0.8 Å for Mg and 0.9 Å for Si", "hse06_gap_eV": 1.76, "r2scan_rvv10_gap_without_spin_orbit_coupling_eV": 1.47, "spin_orbit_coupling_included": true, "bare_ionisation_energy_eV": 5.51, "bare_electron_affinity_eV": 3.76}, "film": {"formula": "ZrGe", "space_group": "Pnma", "lattice_lengths_A": [7.081, 3.903, 5.399], "face": "(110)", "cells_in_the_ending": 1, "outer_planes_before_relaxing": "Ge, Zr at 0.4 Å, Zr at 0.9 Å, Ge at 1.4 Å", "on_the_relaxed_bare_face": "each element's outermost atom lies at a depth of 0.0 Å for Ge and 0.6 Å for Zr", "note": "The lattice lengths are the unstrained crystal's, and the bare levels the strained film's.", "bare_work_function_eV": 4.02}, "fit": "2 cells of ZrGe(110) on 2 of MgSiAs₂(110), with [1-10] along [1-10], in 89.0 Å² and 144 atoms; the film is strained by +3.2% and −1.2% in the plane and −0.2% along its normal", "values": {"electron_barrier_eV": 0.95, "hole_barrier_eV": 0.8, "work_of_separation_J_per_m2": 1.38, "shortest_distance_across_A": 2.44, "interface_dipole_eV": -0.69}, "standard_errors": {"work_of_separation_J_per_m2": 0.01, "electron_barrier_eV": 0.14, "hole_barrier_eV": 0.14, "interface_dipole_eV": 0.02, "shortest_distance_across_A": 0.03}, "definitions": {"electron_barrier_eV": "The substrate's conduction edge less the Fermi level.", "hole_barrier_eV": "The Fermi level less the substrate's valence edge.", "work_of_separation_J_per_m2": "The energy to part the interface into two relaxed slabs, with the film still strained.", "shortest_distance_across_A": "The shortest distance between an atom of the substrate and one of the film.", "interface_dipole_eV": "How far joining raises the film's levels against the substrate's, from where a common vacuum level puts them.", "standard_errors": "Rough allowances for tied endings, a field in a slab, charge in r²SCAN's bands or a semimetal's gap on the k-mesh. They aren't statistical, and leave out the method's own error."}, "search": ["the learned potential PET-MAD, with D3's dispersion, relaxed 64 placings of 2 pairs of endings, and has a work of separation of 1.54 J/m² for this one", "MgSiAs₂ ends, before relaxing and in one cell of its face, in MgSiAs, As at 0.3 Å, MgSiAs at 2.2 Å, As at 2.4 Å", "ZrGe ends, before relaxing and in one cell of its face, in Ge, Zr at 0.4 Å, Zr at 0.9 Å, Ge at 1.4 Å"], "other_endings": ["in the same DFT with ZrGe ending in Zr, Ge at 0.4 Å, Ge at 0.8 Å, Zr at 1.2 Å, which ranks 0.01 J/m² behind: electron barrier 0.67 eV, hole barrier 1.08 eV, dipole −0.72 eV and work of separation 1.36 J/m², with a bare work function of 3.70 eV for ZrGe and Ge–Si nearest across (its joined cell's furthest atom, of As, moved 0.88 Å)", "another pair of endings ties with the first, in this ranking or in the potential's alone, so its values could have come first"], "bonding": "shortest distance across 2.44 Å (Ge–Si, the film's atom first); contacts within 1.17 times their covalent radii and 0.7 Å of both atoms' shortest: Ge–Si 1.1 per nm² at 2.44 Å, Zr–As 4.5 per nm² at 2.54–2.80 Å, Ge–Mg 1.1 per nm² at 2.76 Å, Zr–Si 3.4 per nm² at 3.03–3.18 Å, Zr–Mg 1.1 per nm² at 3.09 Å", "structure": {"cell_A": [[5.141, 6.573, 0.0], [-8.404, 6.573, 0.0], [0.0, 0.0, 48.0]], "symbols": "As Mg Si As As Mg Si As As Mg Si As As Mg Si As As Mg Si As As Mg Si As As Mg Si As As Mg Si As As Mg Si As As Mg Si As As Mg Si As As Mg Si As As Mg Si As As Mg Si As As Mg Si As As Mg Si As As Mg Si As As Mg Si As As Mg Si As As Mg Si As As Mg Si As As Mg Si As Ge Zr Zr Ge Ge Zr Zr Ge Ge Zr Zr Ge Ge Zr Zr Ge Ge Zr Zr Ge Ge Zr Zr Ge Ge Zr Zr Ge Ge Zr Zr Ge Ge Zr Zr Ge Ge Zr Zr Ge Ge Zr Zr Ge Ge Zr Zr Ge Ge Zr Zr Ge Ge Zr Zr Ge", "substrate_atoms": 88, "positions_from_the_learned_potential_A": [[-6.01, 7.2, 6.76], [-5.56, 9.64, 7.54], [-7.91, 6.44, 7.64], [-3.16, 10.74, 7.19], [-2.62, 7.48, 9.08], [-5.08, 6.58, 9.17], [-2.43, 9.84, 9.25], [1.44, 4.01, 9.48], [-3.56, 10.55, 11.21], [5.12, 6.57, 11.37], [-5.81, 9.86, 11.39], [-5.97, 7.51, 11.5], [1.61, 4.23, 13.3], [-0.82, 3.29, 13.45], [-5.02, 6.57, 13.45], [-2.77, 7.28, 13.6], [-6.16, 7.28, 15.39], [2.57, 3.29, 15.54], [0.0, 0.0, 15.54], [-3.41, 10.8, 15.69], [-2.59, 7.51, 17.47], [1.75, 6.57, 17.62], [-0.82, 3.29, 17.62], [1.43, 3.99, 17.77], [-3.59, 10.56, 19.56], [0.0, 0.0, 19.71], [2.57, 3.29, 19.71], [-5.98, 7.51, 19.86], [1.61, 4.23, 21.65], [-0.82, 3.29, 21.8], [-5.02, 6.57, 21.8], [-2.77, 7.28, 21.95], [-6.23, 7.37, 23.65], [2.42, 3.39, 24.03], [5.1, 6.59, 23.89], [-3.52, 10.82, 24.02], [-2.48, 7.47, 25.83], [1.71, 6.52, 26.08], [-0.73, 3.32, 26.05], [1.49, 3.93, 26.49], [-3.54, 10.25, 28.03], [-3.12, 12.85, 27.72], [-5.81, 9.56, 28.53], [-5.71, 7.22, 27.91], [0.76, 7.2, 6.76], [1.21, 9.64, 7.54], [-1.13, 6.44, 7.64], [-1.53, 4.17, 7.19], [-0.99, 0.91, 9.08], [1.69, 6.58, 9.17], [-0.79, 3.27, 9.25], [-0.2, 10.58, 9.48], [-1.93, 3.98, 11.21], [-1.65, 6.57, 11.37], [-4.18, 3.29, 11.39], [0.8, 7.51, 11.5], [-5.16, 4.23, 13.3], [-2.45, 9.86, 13.45], [1.75, 6.57, 13.45], [4.0, 7.28, 13.6], [0.61, 7.28, 15.39], [-4.2, 3.29, 15.54], [-1.63, 6.57, 15.54], [-1.77, 4.23, 15.69], [-0.96, 0.94, 17.47], [-5.02, 6.57, 17.62], [-2.45, 9.86, 17.62], [-0.2, 10.56, 17.77], [-1.96, 3.99, 19.56], [-1.63, 6.57, 19.71], [-4.2, 3.29, 19.71], [0.8, 7.51, 19.86], [-5.16, 4.23, 21.65], [-2.45, 9.86, 21.8], [1.75, 6.57, 21.8], [4.0, 7.28, 21.95], [0.66, 7.2, 23.76], [1.03, 9.78, 23.81], [-1.59, 6.54, 23.86], [-1.69, 4.19, 24.06], [-1.01, 0.96, 25.81], [-4.88, 6.56, 25.64], [-2.52, 9.81, 25.91], [-0.33, 10.64, 25.85], [-2.06, 4.33, 27.72], [-1.7, 7.02, 28.35], [-4.3, 3.48, 27.76], [0.88, 7.75, 28.21], [-3.31, 4.8, 41.24], [-1.65, 2.63, 40.58], [-0.82, 5.83, 40.06], [0.83, 3.71, 40.05], [0.86, 8.02, 39.71], [2.48, 5.65, 38.96], [-3.82, 4.08, 38.56], [2.98, 8.25, 38.11], [-2.11, 6.17, 37.75], [-0.59, 3.9, 37.36], [0.34, 7.36, 36.9], [1.78, 5.09, 36.4], [-3.24, 2.96, 36.1], [3.56, 7.13, 35.65], [-2.68, 5.55, 35.16], [-1.01, 3.16, 34.74], [-0.88, 7.59, 34.45], [0.56, 5.32, 33.91], [1.48, 8.77, 33.49], [2.97, 6.5, 33.03], [-2.07, 4.4, 32.69], [-0.41, 2.03, 32.31], [-1.57, 7.01, 31.91], [0.03, 4.66, 31.1], [0.06, 9.03, 31.0], [1.69, 6.83, 30.63], [-2.59, 3.42, 30.18], [-0.84, 1.38, 29.65], [0.89, 1.51, 41.24], [-5.85, 5.92, 40.58], [-5.02, 9.12, 40.06], [-3.38, 6.99, 40.05], [-3.34, 11.3, 39.71], [-1.72, 8.93, 38.96], [0.38, 0.8, 38.56], [-1.23, 11.53, 38.11], [2.1, 2.88, 37.75], [-4.79, 7.18, 37.36], [-3.86, 10.64, 36.9], [-2.42, 8.37, 36.4], [-7.44, 6.25, 36.1], [-0.65, 10.41, 35.65], [1.53, 2.26, 35.16], [-5.2, 6.44, 34.74], [3.29, 4.3, 34.35], [-3.63, 8.62, 33.91], [-2.72, 12.1, 33.47], [-1.23, 9.84, 33.05], [-6.24, 7.74, 32.77], [-4.59, 5.33, 32.25], [2.63, 3.67, 31.62], [-4.04, 7.9, 31.11], [4.34, 5.78, 30.87], [-2.51, 10.13, 30.61], [-6.68, 7.03, 30.25], [-5.23, 4.63, 29.65]], "relaxed_positions_A": [[-6.01, 7.2, 6.76], [-5.56, 9.64, 7.54], [-7.91, 6.44, 7.64], [-3.16, 10.74, 7.19], [-2.62, 7.48, 9.08], [-5.08, 6.58, 9.17], [-2.43, 9.84, 9.25], [1.44, 4.01, 9.48], [-3.56, 10.55, 11.21], [5.12, 6.57, 11.37], [-5.81, 9.86, 11.39], [-5.97, 7.51, 11.5], [1.61, 4.23, 13.3], [-0.82, 3.29, 13.45], [-5.02, 6.57, 13.45], [-2.77, 7.28, 13.6], [-6.16, 7.28, 15.39], [2.57, 3.29, 15.54], [0.0, 0.0, 15.54], [-3.41, 10.8, 15.69], [-2.59, 7.51, 17.47], [1.75, 6.57, 17.62], [-0.82, 3.29, 17.62], [1.43, 3.99, 17.77], [-3.59, 10.56, 19.56], [0.0, 0.0, 19.71], [2.57, 3.29, 19.71], [-5.98, 7.51, 19.86], [1.61, 4.23, 21.65], [-0.82, 3.29, 21.8], [-5.02, 6.57, 21.8], [-2.77, 7.28, 21.95], [-6.24, 7.38, 23.64], [2.42, 3.39, 24.03], [5.1, 6.6, 23.89], [-3.52, 10.82, 24.03], [-2.51, 7.48, 25.79], [1.71, 6.5, 26.07], [-0.72, 3.34, 26.06], [1.51, 3.92, 26.49], [-3.53, 10.25, 28.03], [-3.14, 12.87, 27.74], [-5.82, 9.6, 28.57], [-5.73, 7.23, 27.93], [0.76, 7.2, 6.76], [1.21, 9.64, 7.54], [-1.13, 6.44, 7.64], [-1.53, 4.17, 7.19], [-0.99, 0.91, 9.08], [1.69, 6.58, 9.17], [-0.79, 3.27, 9.25], [-0.2, 10.58, 9.48], [-1.93, 3.98, 11.21], [-1.65, 6.57, 11.37], [-4.18, 3.29, 11.39], [0.8, 7.51, 11.5], [-5.16, 4.23, 13.3], [-2.45, 9.86, 13.45], [1.75, 6.57, 13.45], [4.0, 7.28, 13.6], [0.61, 7.28, 15.39], [-4.2, 3.29, 15.54], [-1.63, 6.57, 15.54], [-1.77, 4.23, 15.69], [-0.96, 0.94, 17.47], [-5.02, 6.57, 17.62], [-2.45, 9.86, 17.62], [-0.2, 10.56, 17.77], [-1.96, 3.99, 19.56], [-1.63, 6.57, 19.71], [-4.2, 3.29, 19.71], [0.8, 7.51, 19.86], [-5.16, 4.23, 21.65], [-2.45, 9.86, 21.8], [1.75, 6.57, 21.8], [4.0, 7.28, 21.95], [0.66, 7.21, 23.76], [1.03, 9.79, 23.82], [-1.58, 6.54, 23.86], [-1.68, 4.2, 24.06], [-1.02, 0.98, 25.81], [-4.91, 6.57, 25.65], [-2.52, 9.82, 25.91], [-0.32, 10.63, 25.87], [-2.09, 4.3, 27.74], [-1.73, 7.0, 28.27], [-4.31, 3.44, 27.78], [0.83, 7.71, 28.19], [-3.31, 4.79, 41.32], [-1.65, 2.63, 40.65], [-0.82, 5.82, 40.13], [0.83, 3.7, 40.13], [0.86, 8.01, 39.78], [2.48, 5.64, 39.03], [-3.82, 4.08, 38.63], [2.98, 8.24, 38.18], [-2.11, 6.17, 37.82], [-0.59, 3.89, 37.43], [0.34, 7.35, 36.97], [1.78, 5.08, 36.47], [-3.24, 2.96, 36.17], [3.56, 7.12, 35.73], [-2.68, 5.54, 35.24], [-1.01, 3.16, 34.8], [-0.88, 7.6, 34.52], [0.55, 5.31, 33.98], [1.5, 8.79, 33.57], [2.96, 6.49, 33.08], [-2.06, 4.42, 32.77], [-0.42, 2.0, 32.36], [-1.54, 7.02, 31.97], [0.04, 4.65, 31.18], [0.1, 9.03, 31.08], [1.69, 6.84, 30.63], [-2.56, 3.49, 30.26], [-0.87, 1.37, 29.71], [0.89, 1.51, 41.32], [-5.86, 5.91, 40.65], [-5.02, 9.11, 40.13], [-3.38, 6.99, 40.13], [-3.34, 11.3, 39.78], [-1.72, 8.93, 39.03], [0.38, 0.79, 38.63], [-1.23, 11.53, 38.18], [2.09, 2.88, 37.82], [-4.79, 7.18, 37.43], [-3.86, 10.64, 36.97], [-2.42, 8.37, 36.47], [-7.44, 6.25, 36.17], [-0.65, 10.41, 35.73], [1.52, 2.25, 35.24], [-5.21, 6.43, 34.8], [3.29, 4.3, 34.42], [-3.64, 8.6, 33.97], [-2.7, 12.1, 33.55], [-1.24, 9.83, 33.1], [-6.22, 7.73, 32.81], [-4.59, 5.31, 32.33], [2.64, 3.66, 31.65], [-4.03, 7.87, 31.17], [4.36, 5.78, 30.94], [-2.51, 10.11, 30.63], [-6.67, 7.04, 30.27], [-5.23, 4.63, 29.71]], "largest_force_eV_per_A": 0.019}, "run_times": ["structure search with the learned potential PET-MAD and D3 (144 atoms): 357 s on 16 vCPUs (AMD EPYC).", "r²SCAN+rVV10 potentials and edges of a bulk crystal in our DFT code (8 atoms): 14 s on 16 vCPUs (Intel Xeon).", "HSE06 band edges of a bulk crystal in our DFT code (8 atoms): 16 s on 16 vCPUs (AMD EPYC).", "r²SCAN+rVV10 relaxation of a slab in our DFT code, 5 runs (56 to 144 atoms): 44 to 391 s each on 16 vCPUs (AMD EPYC, Intel Xeon).", "r²SCAN+rVV10 single point of a slab in our DFT code, 5 runs (56 to 144 atoms): 88 to 692 s each on 16 vCPUs (Intel Xeon)."]}